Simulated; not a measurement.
{"series": "Diffusion of the host's own atoms along grain boundaries of Cu (fcc)", "what_changes": "the boundary", "about": "These values are gathered from the members' own records, and the series may have further members that aren't given here. A pair of members is compared in the methods that have both. The methods disagree on it if two put it in opposite orders, each by more than any stated margin, and it's otherwise too close to tell if one is within that margin. Signs are counted likewise. A percentage is null where the mean size is within the margin. Agreement between methods doesn't show that they're right.", "quantities": [{"quantity": "activation energy in the easiest direction, in eV", "methods_and_checks": ["r²SCAN forms and saddles in the DFT code, from a learned potential's search, with the other methods as single points on those structures, scaled to their own lattices. They're at 0 K, with one defect in a small periodic cell. Each activation energy counts from the lowest state in its own cell, so a boundary that binds the mover can have a higher one than the crystal and still carry more. H, B, C, N and O were made to travel only as interstitials. This sort missed its lab check, of activation energies in metals. Differences between guests in one metal were off by 0.41 eV, or 148% of their measured size. Differences between metals' self-diffusion were off by 0.50 eV, or 54% of their measured size. Most guests' measurements are of the triple product, which includes segregation, and were compared with the route's top over the guest in the perfect crystal. The median of three of our higher-energy boundaries stood for a polycrystal. Each was taken in its easiest direction, though a real polycrystal needs the harder ones too."], "members": [{"member": "Σ3 (111)[1-10] symmetric tilt boundary", "r²SCAN": 1.94, "PBEsol": 2.05, "RPBE": 1.66}, {"member": "Σ11 (113)[1-10] symmetric tilt boundary", "r²SCAN": 1.27, "PBEsol": 1.37, "RPBE": 1.08}, {"member": "Σ7 (111) twist boundary", "r²SCAN": 1.42, "PBEsol": 1.51, "RPBE": 1.21}, {"member": "Σ3 (112)[1-10] symmetric tilt boundary", "r²SCAN": 1.16, "PBEsol": 1.26, "RPBE": 0.99}, {"member": "Σ9 (114)[1-10] symmetric tilt boundary", "r²SCAN": 1.15, "PBEsol": 1.26, "RPBE": 0.99}, {"member": "Σ9 (111)/(-1-15)[1-10] asymmetric tilt boundary", "r²SCAN": 1.04, "PBEsol": 1.12, "RPBE": 0.9}, {"member": "Σ27 (115)[1-10] symmetric tilt boundary", "r²SCAN": 1.22, "PBEsol": 1.32, "RPBE": 1.05}, {"member": "Σ11 (332)[1-10] symmetric tilt boundary", "r²SCAN": 1.15, "PBEsol": 1.19, "RPBE": 0.98}, {"member": "Σ5 (001) twist boundary", "r²SCAN": 0.81, "PBEsol": 0.85, "RPBE": 0.68}, {"member": "Σ13 (320)[001] symmetric tilt boundary", "r²SCAN": 0.71, "PBEsol": 0.73, "RPBE": 0.58}, {"member": "Σ9 (221)[1-10] symmetric tilt boundary", "r²SCAN": 0.94, "PBEsol": 0.95, "RPBE": 0.78}, {"member": "Σ19 (331)[1-10] symmetric tilt boundary", "r²SCAN": 1.12, "PBEsol": 1.18, "RPBE": 0.94}, {"member": "Σ13 (431)[-111] symmetric tilt boundary", "r²SCAN": 1.12, "PBEsol": 1.18, "RPBE": 0.96}, {"member": "Σ13 (510)[001] symmetric tilt boundary", "r²SCAN": 0.41, "PBEsol": 0.41, "RPBE": 0.36}, {"member": "Σ7 (321)[-111] symmetric tilt boundary", "r²SCAN": 0.9, "PBEsol": 0.95, "RPBE": 0.77}, {"member": "Σ5 (310)[001] symmetric tilt boundary", "r²SCAN": 0.62, "PBEsol": 0.61, "RPBE": 0.54}, {"member": "Σ17 (410)[001] symmetric tilt boundary", "note": "For the Cu interstitial, at the boundary: in this narrow cell it can travel through its periodic image, by a closed row of displaced atoms or by leaving a part of itself behind, which is no lone defect's route. Such forms, and the hops whose proposed paths do so, were set aside. ", "r²SCAN": 0.42, "PBEsol": 0.41, "RPBE": 0.37}, {"member": "Σ5 (210)[001] symmetric tilt boundary", "r²SCAN": 0.77, "PBEsol": 0.75, "RPBE": 0.61}], "agreement": {"margin": 0.05, "all methods": {"on_each_member's_sign": {"agree": 18, "disagree": 0}, "on_each_pair's_order": {"agree": 136, "disagree": 0, "too_close_to_tell": 17}}, "PBEsol against r²SCAN": {"on_each_member's_sign": {"agree": 18, "disagree": 0}, "on_each_pair's_order": {"agree": 138, "disagree": 0, "too_close_to_tell": 15}, "mean_difference": 0.0517, "mean_absolute_difference_as_percent_of_the_mean_size": 5.6, "mean_absolute_difference_in_changes_between_members_as_percent_of_their_mean_size": 12.9}, "RPBE against r²SCAN": {"on_each_member's_sign": {"agree": 18, "disagree": 0}, "on_each_pair's_order": {"agree": 136, "disagree": 0, "too_close_to_tell": 17}, "mean_difference": -0.151, "mean_absolute_difference_as_percent_of_the_mean_size": 15.0, "mean_absolute_difference_in_changes_between_members_as_percent_of_their_mean_size": 14.5}}}, {"quantity": "activation energy in the easiest direction less the perfect crystal's, in eV", "methods_and_checks": ["r²SCAN forms and saddles in the DFT code, from a learned potential's search, with the other methods as single points on those structures, scaled to their own lattices. They're at 0 K, with one defect in a small periodic cell. Each activation energy counts from the lowest state in its own cell, so a boundary that binds the mover can have a higher one than the crystal and still carry more. H, B, C, N and O were made to travel only as interstitials. This sort missed its lab check, of activation energies in metals. Differences between guests in one metal were off by 0.41 eV, or 148% of their measured size. Differences between metals' self-diffusion were off by 0.50 eV, or 54% of their measured size. Most guests' measurements are of the triple product, which includes segregation, and were compared with the route's top over the guest in the perfect crystal. The median of three of our higher-energy boundaries stood for a polycrystal. Each was taken in its easiest direction, though a real polycrystal needs the harder ones too."], "members": [{"member": "Σ3 (111)[1-10] symmetric tilt boundary", "r²SCAN": -0.02, "PBEsol": -0.02, "RPBE": -0.03}, {"member": "Σ11 (113)[1-10] symmetric tilt boundary", "r²SCAN": -0.69, "PBEsol": -0.7, "RPBE": -0.61}, {"member": "Σ7 (111) twist boundary", "r²SCAN": -0.54, "PBEsol": -0.56, "RPBE": -0.48}, {"member": "Σ3 (112)[1-10] symmetric tilt boundary", "r²SCAN": -0.8, "PBEsol": -0.81, "RPBE": -0.7}, {"member": "Σ9 (114)[1-10] symmetric tilt boundary", "r²SCAN": -0.81, "PBEsol": -0.81, "RPBE": -0.7}, {"member": "Σ9 (111)/(-1-15)[1-10] asymmetric tilt boundary", "r²SCAN": -0.93, "PBEsol": -0.95, "RPBE": -0.79}, {"member": "Σ27 (115)[1-10] symmetric tilt boundary", "r²SCAN": -0.75, "PBEsol": -0.75, "RPBE": -0.64}, {"member": "Σ11 (332)[1-10] symmetric tilt boundary", "r²SCAN": -0.81, "PBEsol": -0.88, "RPBE": -0.71}, {"member": "Σ5 (001) twist boundary", "r²SCAN": -1.15, "PBEsol": -1.22, "RPBE": -1.01}, {"member": "Σ13 (320)[001] symmetric tilt boundary", "r²SCAN": -1.25, "PBEsol": -1.34, "RPBE": -1.11}, {"member": "Σ9 (221)[1-10] symmetric tilt boundary", "r²SCAN": -1.03, "PBEsol": -1.12, "RPBE": -0.91}, {"member": "Σ19 (331)[1-10] symmetric tilt boundary", "r²SCAN": -0.84, "PBEsol": -0.89, "RPBE": -0.75}, {"member": "Σ13 (431)[-111] symmetric tilt boundary", "r²SCAN": -0.84, "PBEsol": -0.89, "RPBE": -0.73}, {"member": "Σ13 (510)[001] symmetric tilt boundary", "r²SCAN": -1.55, "PBEsol": -1.66, "RPBE": -1.33}, {"member": "Σ7 (321)[-111] symmetric tilt boundary", "r²SCAN": -1.06, "PBEsol": -1.12, "RPBE": -0.92}, {"member": "Σ5 (310)[001] symmetric tilt boundary", "r²SCAN": -1.35, "PBEsol": -1.46, "RPBE": -1.15}, {"member": "Σ17 (410)[001] symmetric tilt boundary", "note": "For the Cu interstitial, at the boundary: in this narrow cell it can travel through its periodic image, by a closed row of displaced atoms or by leaving a part of itself behind, which is no lone defect's route. Such forms, and the hops whose proposed paths do so, were set aside. ", "r²SCAN": -1.54, "PBEsol": -1.66, "RPBE": -1.32}, {"member": "Σ5 (210)[001] symmetric tilt boundary", "r²SCAN": -1.19, "PBEsol": -1.32, "RPBE": -1.08}], "agreement": {"margin": 0.05, "all methods": {"on_each_member's_sign": {"agree": 17, "disagree": 0, "too_close_to_tell": 1}, "on_each_pair's_order": {"agree": 135, "disagree": 0, "too_close_to_tell": 18}}, "PBEsol against r²SCAN": {"on_each_member's_sign": {"agree": 17, "disagree": 0, "too_close_to_tell": 1}, "on_each_pair's_order": {"agree": 137, "disagree": 0, "too_close_to_tell": 16}, "mean_difference": -0.0561, "mean_absolute_difference_as_percent_of_the_mean_size": 5.9, "mean_absolute_difference_in_changes_between_members_as_percent_of_their_mean_size": 12.8}, "RPBE against r²SCAN": {"on_each_member's_sign": {"agree": 17, "disagree": 0, "too_close_to_tell": 1}, "on_each_pair's_order": {"agree": 135, "disagree": 0, "too_close_to_tell": 18}, "mean_difference": 0.121, "mean_absolute_difference_as_percent_of_the_mean_size": 12.8, "mean_absolute_difference_in_changes_between_members_as_percent_of_their_mean_size": 14.7}}}]}